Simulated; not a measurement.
{"series": "Wet etching by F⁻, with 3 further water molecules: Si(OH)₃ bound to an organic group", "what_changes": "the group that leaves", "about": "These values are gathered from the members' own records, and the series may have further members that aren't given here. A pair of members is compared in the methods that have both. The methods disagree on it if two put it in opposite orders, each by more than any stated margin, and it's otherwise too close to tell if one is within that margin. Signs are counted likewise. A percentage is null where the mean size is within the margin. Agreement between methods doesn't show that they're right.", "quantities": [{"quantity": "the free-energy barrier at 25 °C, in kJ/mol, as the largest rise from the separate reactants, their complex or an intermediate", "methods_and_checks": ["Each cluster is a free molecule, whose name gives the bond that breaks after a dash, or as atoms 1 and 2 of its SMILES, and one step's rate isn't a film's etch rate. The functionals' values are def2-TZVPD single points by PySCF 2.15.1, in SMD water unless another continuum is named, on B3LYP-D4's structures, which a learned potential proposed, and with B3LYP-D4's vibrations. Any CCSD(T) is Psi4 1.11's DLPNO, with MP2's correction to the basis limit and ωB97M-V's solvation. The separate reactants are the cluster alone, and the etchant with its waters, each at 1 mol/L but for water, which is pure. Every method's barrier is along the path whose top is the lowest found by ωB97M-V, though it may start from a minimum beside that path, and every method's highest free energy is on that same path, which needn't be the lowest by the other methods. These calculations missed their check against measurements. ωB97M-V's barriers are 13 kJ/mol (17%) off on average for molecules in water, and order 49 of 53 clearly different pairs rightly, but its differences are about as far off as the measured ones are large. Against films' etch rates it's 27 kJ/mol (30%) off for Si, Ge and their compounds, and 44 (54%) too low for metals' oxides. It orders only 24 of 35 clear pairs of films rightly, and wrongly makes nitride faster than silica in dilute HF, and Ge slower than Si in H₂O₂."], "members": [{"member": "Si(OH)₃–CH₃", "note": "Associative.", "ωB97M-V": 158.2, "PBE0-D3(BJ)": 156.2, "r²SCAN-D4": 146.7, "LC-ωPBE-D3(BJ)": 173.5, "CCSD(T)": 160.3, "ωB97M-V in C-PCM": 150.0}, {"member": "Si(OH)₃–C₂H₅", "note": "Associative.", "ωB97M-V": 171.1, "PBE0-D3(BJ)": 167.7, "r²SCAN-D4": 154.0, "LC-ωPBE-D3(BJ)": 184.8, "CCSD(T)": 172.4, "ωB97M-V in C-PCM": 166.8}, {"member": "Si(OH)₃–CH=CH₂", "note": "Associative.", "ωB97M-V": 141.2, "PBE0-D3(BJ)": 139.8, "r²SCAN-D4": 122.9, "LC-ωPBE-D3(BJ)": 157.8, "CCSD(T)": 145.4, "ωB97M-V in C-PCM": 133.7}, {"member": "Si(OH)₃–C≡CH", "note": "Associative. Its record lists a doubt.", "ωB97M-V": 47.2, "PBE0-D3(BJ)": 53.3, "r²SCAN-D4": 47.1, "LC-ωPBE-D3(BJ)": 64.2, "CCSD(T)": 53.5, "ωB97M-V in C-PCM": 45.0}, {"member": "Si(OH)₃–C₆H₅", "note": "Associative.", "ωB97M-V": 135.9, "PBE0-D3(BJ)": 133.4, "r²SCAN-D4": 119.9, "LC-ωPBE-D3(BJ)": 150.2, "ωB97M-V in C-PCM": 127.8}, {"member": "Si(OH)₃–CH₂OH", "note": "Associative.", "ωB97M-V": 139.5, "PBE0-D3(BJ)": 140.5, "r²SCAN-D4": 129.1, "LC-ωPBE-D3(BJ)": 157.6, "CCSD(T)": 139.5, "ωB97M-V in C-PCM": 127.2}, {"member": "Si(OH)₃–CH₂NH₂", "note": "Associative.", "ωB97M-V": 112.1, "PBE0-D3(BJ)": 112.1, "r²SCAN-D4": 103.3, "LC-ωPBE-D3(BJ)": 126.7, "CCSD(T)": 113.4, "ωB97M-V in C-PCM": 106.3}, {"member": "Si(OH)₃–CH₂F", "note": "Associative.", "ωB97M-V": 126.8, "PBE0-D3(BJ)": 134.2, "r²SCAN-D4": 121.6, "LC-ωPBE-D3(BJ)": 148.7, "CCSD(T)": 127.2, "ωB97M-V in C-PCM": 118.9}, {"member": "Si(OH)₃–CH₂Cl", "note": "Associative.", "ωB97M-V": 124.6, "PBE0-D3(BJ)": 126.0, "r²SCAN-D4": 116.6, "LC-ωPBE-D3(BJ)": 146.5, "CCSD(T)": 123.1, "ωB97M-V in C-PCM": 112.8}, {"member": "Si(OH)₃–CF₃", "note": "Associative.", "ωB97M-V": 67.6, "PBE0-D3(BJ)": 70.1, "r²SCAN-D4": 67.8, "LC-ωPBE-D3(BJ)": 79.5, "ωB97M-V in C-PCM": 61.4}], "agreement": {"margin": 4.0, "all methods": {"on_each_member's_sign": {"agree": 10, "disagree": 0}, "on_each_pair's_order": {"agree": 38, "disagree": 1, "too_close_to_tell": 6}}, "PBE0-D3(BJ) against ωB97M-V": {"on_each_member's_sign": {"agree": 10, "disagree": 0}, "on_each_pair's_order": {"agree": 41, "disagree": 0, "too_close_to_tell": 4}, "mean_difference": 0.91, "mean_absolute_difference_as_percent_of_the_mean_size": 2.3, "mean_absolute_difference_in_changes_between_members_as_percent_of_their_mean_size": 9.7}, "r²SCAN-D4 against ωB97M-V": {"on_each_member's_sign": {"agree": 10, "disagree": 0}, "on_each_pair's_order": {"agree": 38, "disagree": 0, "too_close_to_tell": 7}, "mean_difference": -9.52, "mean_absolute_difference_as_percent_of_the_mean_size": 7.8, "mean_absolute_difference_in_changes_between_members_as_percent_of_their_mean_size": 18.0}, "LC-ωPBE-D3(BJ) against ωB97M-V": {"on_each_member's_sign": {"agree": 10, "disagree": 0}, "on_each_pair's_order": {"agree": 40, "disagree": 0, "too_close_to_tell": 5}, "mean_difference": 16.5, "mean_absolute_difference_as_percent_of_the_mean_size": 13.5, "mean_absolute_difference_in_changes_between_members_as_percent_of_their_mean_size": 9.0}, "ωB97M-V in C-PCM against ωB97M-V": {"on_each_member's_sign": {"agree": 10, "disagree": 0}, "on_each_pair's_order": {"agree": 42, "disagree": 0, "too_close_to_tell": 3}, "mean_difference": -7.43, "mean_absolute_difference_as_percent_of_the_mean_size": 6.1, "mean_absolute_difference_in_changes_between_members_as_percent_of_their_mean_size": 8.3}, "CCSD(T) against ωB97M-V": {"on_each_member's_sign": {"agree": 8, "disagree": 0}, "on_each_pair's_order": {"agree": 26, "disagree": 0, "too_close_to_tell": 2}, "mean_difference": 1.76, "mean_absolute_difference_as_percent_of_the_mean_size": 1.7, "mean_absolute_difference_in_changes_between_members_as_percent_of_their_mean_size": 7.0}}}, {"quantity": "the path's highest free energy above the separate reactants at 25 °C, in kJ/mol", "methods_and_checks": ["Each cluster is a free molecule, whose name gives the bond that breaks after a dash, or as atoms 1 and 2 of its SMILES, and one step's rate isn't a film's etch rate. The functionals' values are def2-TZVPD single points by PySCF 2.15.1, in SMD water unless another continuum is named, on B3LYP-D4's structures, which a learned potential proposed, and with B3LYP-D4's vibrations. Any CCSD(T) is Psi4 1.11's DLPNO, with MP2's correction to the basis limit and ωB97M-V's solvation. The separate reactants are the cluster alone, and the etchant with its waters, each at 1 mol/L but for water, which is pure. Every method's barrier is along the path whose top is the lowest found by ωB97M-V, though it may start from a minimum beside that path, and every method's highest free energy is on that same path, which needn't be the lowest by the other methods. These calculations missed their check against measurements. ωB97M-V's barriers are 13 kJ/mol (17%) off on average for molecules in water, and order 49 of 53 clearly different pairs rightly, but its differences are about as far off as the measured ones are large. Against films' etch rates it's 27 kJ/mol (30%) off for Si, Ge and their compounds, and 44 (54%) too low for metals' oxides. It orders only 24 of 35 clear pairs of films rightly, and wrongly makes nitride faster than silica in dilute HF, and Ge slower than Si in H₂O₂."], "members": [{"member": "Si(OH)₃–CH₃", "ωB97M-V": 158.2, "PBE0-D3(BJ)": 156.2, "r²SCAN-D4": 144.9, "LC-ωPBE-D3(BJ)": 173.5, "CCSD(T)": 160.3, "ωB97M-V in C-PCM": 150.0}, {"member": "Si(OH)₃–C₂H₅", "ωB97M-V": 171.1, "PBE0-D3(BJ)": 167.7, "r²SCAN-D4": 154.0, "LC-ωPBE-D3(BJ)": 184.8, "CCSD(T)": 172.4, "ωB97M-V in C-PCM": 166.8}, {"member": "Si(OH)₃–CH=CH₂", "ωB97M-V": 141.2, "PBE0-D3(BJ)": 139.8, "r²SCAN-D4": 122.9, "LC-ωPBE-D3(BJ)": 157.8, "CCSD(T)": 145.4, "ωB97M-V in C-PCM": 133.7}, {"member": "Si(OH)₃–C≡CH", "ωB97M-V": 47.2, "PBE0-D3(BJ)": 53.3, "r²SCAN-D4": 47.1, "LC-ωPBE-D3(BJ)": 64.2, "CCSD(T)": 53.5, "ωB97M-V in C-PCM": 45.0}, {"member": "Si(OH)₃–C₆H₅", "ωB97M-V": 135.9, "PBE0-D3(BJ)": 133.4, "r²SCAN-D4": 119.9, "LC-ωPBE-D3(BJ)": 150.2, "ωB97M-V in C-PCM": 127.8}, {"member": "Si(OH)₃–CH₂OH", "ωB97M-V": 139.5, "PBE0-D3(BJ)": 140.5, "r²SCAN-D4": 129.1, "LC-ωPBE-D3(BJ)": 157.6, "CCSD(T)": 139.5, "ωB97M-V in C-PCM": 127.2}, {"member": "Si(OH)₃–CH₂NH₂", "ωB97M-V": 112.1, "PBE0-D3(BJ)": 112.1, "r²SCAN-D4": 100.8, "LC-ωPBE-D3(BJ)": 126.7, "CCSD(T)": 113.4, "ωB97M-V in C-PCM": 106.3}, {"member": "Si(OH)₃–CH₂F", "ωB97M-V": 126.8, "PBE0-D3(BJ)": 134.2, "r²SCAN-D4": 121.1, "LC-ωPBE-D3(BJ)": 148.7, "CCSD(T)": 127.2, "ωB97M-V in C-PCM": 118.9}, {"member": "Si(OH)₃–CH₂Cl", "ωB97M-V": 124.6, "PBE0-D3(BJ)": 126.0, "r²SCAN-D4": 116.3, "LC-ωPBE-D3(BJ)": 146.5, "CCSD(T)": 123.1, "ωB97M-V in C-PCM": 112.8}, {"member": "Si(OH)₃–CF₃", "ωB97M-V": 43.4, "PBE0-D3(BJ)": 56.3, "r²SCAN-D4": 45.4, "LC-ωPBE-D3(BJ)": 67.0, "ωB97M-V in C-PCM": 33.6}], "agreement": {"margin": 4.0, "all methods": {"on_each_member's_sign": {"agree": 10, "disagree": 0}, "on_each_pair's_order": {"agree": 37, "disagree": 1, "too_close_to_tell": 7}}, "PBE0-D3(BJ) against ωB97M-V": {"on_each_member's_sign": {"agree": 10, "disagree": 0}, "on_each_pair's_order": {"agree": 40, "disagree": 0, "too_close_to_tell": 5}, "mean_difference": 1.95, "mean_absolute_difference_as_percent_of_the_mean_size": 3.2, "mean_absolute_difference_in_changes_between_members_as_percent_of_their_mean_size": 12.5}, "r²SCAN-D4 against ωB97M-V": {"on_each_member's_sign": {"agree": 10, "disagree": 0}, "on_each_pair's_order": {"agree": 37, "disagree": 0, "too_close_to_tell": 8}, "mean_difference": -9.85, "mean_absolute_difference_as_percent_of_the_mean_size": 8.5, "mean_absolute_difference_in_changes_between_members_as_percent_of_their_mean_size": 17.4}, "LC-ωPBE-D3(BJ) against ωB97M-V": {"on_each_member's_sign": {"agree": 10, "disagree": 0}, "on_each_pair's_order": {"agree": 39, "disagree": 0, "too_close_to_tell": 6}, "mean_difference": 17.7, "mean_absolute_difference_as_percent_of_the_mean_size": 14.8, "mean_absolute_difference_in_changes_between_members_as_percent_of_their_mean_size": 8.8}, "ωB97M-V in C-PCM against ωB97M-V": {"on_each_member's_sign": {"agree": 10, "disagree": 0}, "on_each_pair's_order": {"agree": 41, "disagree": 0, "too_close_to_tell": 4}, "mean_difference": -7.79, "mean_absolute_difference_as_percent_of_the_mean_size": 6.5, "mean_absolute_difference_in_changes_between_members_as_percent_of_their_mean_size": 7.8}, "CCSD(T) against ωB97M-V": {"on_each_member's_sign": {"agree": 8, "disagree": 0}, "on_each_pair's_order": {"agree": 26, "disagree": 0, "too_close_to_tell": 2}, "mean_difference": 1.76, "mean_absolute_difference_as_percent_of_the_mean_size": 1.7, "mean_absolute_difference_in_changes_between_members_as_percent_of_their_mean_size": 7.0}}}]}